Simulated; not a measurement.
{"formula": "FrCeCuS3", "space_group": "Cmcm", "property": "Bader charges", "method": {"name": "r²SCAN+rVV10, with Bader's analysis of the density", "program": "our DFT code", "known_error": "In our tests on over 100 crystals, our DFT code's and VASP's mean charges of an element differed by 0.01 e in the median, and by about 0.3 e at most, in perchlorates, where our DFT code's match a calculation with all the electrons."}, "notes": ["A Bader charge is not an oxidation state: in a salt it's usually smaller, and in an alloy it also counts how the atoms share the space.", "Our own script averages the atoms' charges, and gives any maximum of the density on a bond between two like atoms of a non-metal or metalloid to those atoms.", "The values leave out spin–orbit coupling.", "The remaining notes are on the crystal's structure and ground state.", "Nearly all the compounds of Fr from which the hull is built are copies of like elements' compounds, so a missing competing phase is likelier than usual.", "r²SCAN leaves the 4f electron of trivalent Ce at the Fermi level, which can make an insulator a metal. A partly filled 4f shell has several states in r²SCAN, and a calculation can end in one that is up to 0.1 eV per atom above the lowest.", "r²SCAN+rVV10 puts Cu's and Ag's filled d levels too high, so such a compound's gap is typically 0.6 to 1.1 eV too narrow, and can close."], "caution": "The crystal's structure or ground state is in some doubt; see the notes after the results.", "structure": {"cell": {"a": 4.033, "b": 15.43, "c": 10.421}, "sites": [["Fr", "4c", 0, 0.2608, 0.25], ["Ce", "4a", 0, 0, 0], ["Cu", "4c", 0, 0.5348, 0.25], ["S", "4c", 0, 0.9506, 0.25], ["S", "8f", 0, 0.3878, 0.562]], "relaxed_in": "r²SCAN+rVV10", "starting_structure": "a guess, made by putting other elements into another crystal's structure, with its cell estimated from like compounds, by learned potentials and a fit to DFT's volumes"}, "values": {"mean_charges_e": {"Fr": 0.83, "Ce": 1.92, "Cu": 0.48, "S": -1.08}, "mean_basin_volumes_Å3": {"Fr": 40.4, "Ce": 18.2, "Cu": 13.6, "S": 30.0}}, "ground_state": {"method": "r²SCAN+rVV10", "program": "our DFT code", "energy_above_hull_meV_per_atom": 0, "magnetic_order": "none"}, "notes_on_the_results": {"notes": ["The remaining notes are on the crystal's structure and ground state.", "Its Ce comes out tetravalent, with no moment, which is doubtful in a compound without N, O, F or Cl: in our tests Ce was trivalent in all 30 such compounds that had a gap and a measured structure, though most of their formulas ask for that. So the real crystal, if it exists, may have moments on Ce, and then a narrower gap or none, whatever the method's usual error."]}, "run_times": {"this_property": ["Our DFT code, r²SCAN+rVV10 single point with Bader charges (12 atoms, 120 k-points): 3.2 min on 4 vCPUs (Intel Xeon)."]}}